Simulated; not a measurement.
{"reaction": "Ru(cyclo[CHCHCHCHN])(EtCp) + Si(NH2)4 → Ru(NHSi(NH2)3)(EtCp) + cyclo[CHCHCHCHNH]", "site": "Si(NH2)4 stands for an amino group. The surface is silicon nitride.", "what": "Exchange. It breaks Ru–N and H–N, and makes Ru–N and H–N.", "abbreviations": {"EtCp": "ethylcyclopentadienyl, C7H9"}, "about": "In area-selective deposition, unwanted growth often starts at a few sites or flaws of the surface that should stay bare. This is one first reaction at such a site, of a precursor, a fragment of one, an inhibitor, a co-reactant or a by-product. The second reactant is a small molecule that stands for one site of a surface, and its other groups only cap the bonds that would go on into the solid. It's free in the gas, so it lacks the solid's stiffness, crowding and neighbouring sites, and a cap that bends round and binds can set a value or a trend. Each molecule is taken as a monomer, though some dimerise, as many of Al's do. The entropies and rates are those of two free molecules, so they don't give a chance of sticking to a surface. The reaction was listed by rule, so the same pair may react faster in another way, and its molecules may never have been made. A complex may be held by a cap, and needn't be the lowest. Formulas show which atoms were joined at the start, and no multiple bonds.", "method": {"program": "PySCF 2.15.1, in Gaussian basis sets with density fitting. Elements beyond Kr have scalar-relativistic core potentials, and lighter ones no relativity.", "search": "The learned potential OrbMol-v2 searched each molecule's shapes, conformers and spins. It sought the path from random guesses with the bonds half made, and by drawing the free molecules together, and followed each saddle down on both sides. Isomers of one complex are taken to interconvert freely.", "structures": "The lowest few forms of each molecule and the lowest path's saddles were relaxed in ωB97X-D3(BJ), in def2-TZVP with def2-SVP on C and H. So were that path's intermediates, and the reactants' complex and the deepest one where the potential binds them by over 34 kJ/mol, in one whole spin. That functional also gave the harmonic vibrations (by finite differences), the dipoles, the Mayer bond orders and the Hirshfeld charges, whose free atoms are spherical, spin-restricted Hartree–Fock ones.", "energies": "Single points on those structures in def2-TZVPD, with no counterpoise correction. ωB97M-V is the main method, and each molecule has the spin that is lowest in it. Open shells are unrestricted, and so is a singlet saddle, pair's complex or molecule with a partly filled d shell, where ωB97X-D3(BJ) finds that lower. Those states were tested for stability only in that functional, from which the others start. The d⁰ molecules of Cr, Ru and Os were tested too, unless a doubt says otherwise, but are taken as open shells only where all four functionals prefer that by 8 kJ/mol or more, since exact exchange favours it. Other singlet molecules are restricted and untested. r²SCAN has no exact exchange, and usually puts barriers too low. Spin–orbit coupling is left out, but for the levels of free O, OH and halogen atoms, which are from separate first-order PBE0 runs in our DFT code.", "thermal_terms": "Ideal gases at 1 bar, of rigid rotors with unscaled harmonic vibrations, each in one conformer. The entropy of modes under about 100 cm⁻¹ is damped by Grimme's formula. All the methods share these terms.", "rates": "Transition-state theory from the free reactants over each saddle, with Eckart's tunnelling. That is in series with their meeting, as hard spheres 5 Å across, and with the products' parting, by detailed balance with such a meeting (or for a single product, with its falling apart at kT/h). They're forward rates, in the limit of high pressure, with any complex in a steady state. An error of 10 kJ/mol changes one eightfold at 300 °C. The shared entropies' error can be tenfold too, and isn't in the spread."}, "known_errors": ["Against measurements on small molecules, ωB97M-V missed three of our five marks. Its reaction enthalpies are off by 7 kJ/mol on average (8%) in 27 cases with no transition metal, which passed, and by 20 (24%) in 14 with one, which missed. Its 16 rates of abstraction are off threefold on average, which passed. Its 12 other rates are off twentyfold, and their changes between like cases by 106%, which missed. The worst are its only two of transition metals: Ti(NMe2)4 with NH3 is ten million times too slow, for no known reason, and Fe(CO)4 with H2, which changes spin, 20,000 times too fast. Its 20 activation energies are off by 7 kJ/mol (42%), which missed. In that order CCSD(T), which lacks that Ti case, is off by 6%, 16%, elevenfold, eightfold and 21%. Four more cases have no calculated rate. Nearly all the rates are of silanes and germanes, and none is of Mo, W, Ru, Rh or Ir, nor of an exchange between centres, a silylation, an addition to an oxo or a transfer of O.", "In 47 random cases with a rate, most of them small, a separate search from other random starts gave one over ten times higher in 1 (2%), by 300,000 times, and over ten times lower in 2.", "DFT refines only the potential's lowest saddle for a stage, unless that fails. ", "No site's model was checked against a measurement on a surface. So a small difference between two sites may be chance."], "molecules": {"Ru(cyclo[CHCHCHCHN])(EtCp)": {"spin": "singlet", "reacting_bonds": ["Ru–N 2.18 Å, order 0.42"], "charges_e": ["Ru +0.31"], "dipole_D": 1.69, "symmetry_number": 1}, "Si(NH2)4": {"spin": "singlet", "reacting_bonds": ["H–N 1.01 Å, order 0.95"], "dipole_D": 0.01, "symmetry_number": 4}, "Ru(NHSi(NH2)3)(EtCp)": {"spin": "singlet", "reacting_bonds": ["Ru–N 1.97 Å, order 0.65"], "charges_e": ["Ru +0.30"], "dipole_D": 2.14, "symmetry_number": 1}, "cyclo[CHCHCHCHNH]": {"spin": "singlet", "reacting_bonds": ["H–N 1.00 Å, order 0.99"], "dipole_D": 1.93, "symmetry_number": 2}}, "reaction_enthalpy_at_298_K_kJ_mol": {"ωB97M-V": 110.6, "PW6B95-D3(BJ)": 108.9, "PBE0-D3(BJ)": 102.5, "r²SCAN-D4": 98.8, "range": "11.8 kJ/mol, 11% of their mean size", "signs": "agree"}, "of_which_zero_point_kJ_mol": 0.9, "reaction_entropy_at_298_K_J_mol_K": 19.2, "ωB97M-V_reaction_free_energy_at_1_bar_kJ_mol": {"100 °C": 104.1, "200 °C": 103.2, "300 °C": 102.5, "400 °C": 102.0}, "paths": [{"whole_spin": "singlet", "tries": 248, "path": "The lowest found. A lower one may exist.", "stages": [{"saddle_between": "the reactants' complex and the products' complex, by descents on the potential, whose saddle is like this one", "imaginary_mode_cm-1": "994i", "enthalpy_over_the_free_reactants_at_298_K_kJ_mol": {"ωB97M-V": 92.3, "PW6B95-D3(BJ)": 97.3, "PBE0-D3(BJ)": 83.2, "r²SCAN-D4": 81.4, "range": "15.9 kJ/mol, 18% of their mean size", "signs": "agree"}, "of_which_zero_point_kJ_mol": -6.2, "entropy_at_298_K_J_mol_K": -182.8, "parting": ["Ru–N 2.32 Å, order 0.28", "H–N 1.37 Å, order 0.37"], "forming": ["Ru–N 2.19 Å, order 0.43", "H–N 1.21 Å, order 0.55"], "other_bonds_between_the_two": ["Ru–N 2.19 Å, order 0.41"], "charge_on_the_first_reactants_atoms_e": -0.03, "structure_Å": "Ru 0.00 0.00 0.00; C -3.55 -0.42 1.11; H -3.93 -0.91 0.20; H -4.38 -0.38 1.84; H -2.75 -1.03 1.54; C -3.04 0.99 0.81; H -3.85 1.61 0.39; H -2.72 1.47 1.74; C -1.89 1.03 -0.16; C -0.80 1.98 -0.14; H -0.68 2.79 0.58; C 0.05 1.70 -1.25; H 0.97 2.23 -1.50; C -0.49 0.58 -1.97; H -0.10 0.16 -2.89; C -1.70 0.18 -1.29; H -2.36 -0.63 -1.59; C -1.28 -0.07 4.01; H -1.85 0.47 4.76; C -1.21 -1.49 3.84; H -1.73 -2.25 4.43; C -0.38 -1.73 2.77; H -0.04 -2.68 2.36; N 0.08 -0.52 2.26; C -0.47 0.48 3.05; H -0.22 1.52 2.84; N 0.67 -2.06 -0.34; H 0.40 -2.69 0.40; H 0.37 -2.44 -1.22; Si 2.35 -1.44 -0.33; N 3.55 -2.52 0.23; H 3.79 -2.56 1.21; H 3.88 -3.32 -0.29; N 2.72 -1.18 -1.98; H 2.17 -0.51 -2.51; H 3.69 -1.17 -2.27; N 2.05 -0.16 0.73; H 2.67 0.64 0.78; H 1.17 -0.37 1.75"}], "lowest_complexes_found": [{"what": "the reactants' complex", "enthalpy_over_the_free_reactants_at_298_K_kJ_mol": {"ωB97M-V": -27.4, "PW6B95-D3(BJ)": -27.1, "PBE0-D3(BJ)": -28.2, "r²SCAN-D4": -25.6, "range": "2.6 kJ/mol, 10% of their mean size", "signs": "agree"}, "entropy_at_298_K_J_mol_K": -161.9, "parting": ["Ru–N 2.17 Å, order 0.42", "H–N 1.01 Å, order 0.92"], "forming": ["Ru–N 4.07 Å, order 0.00", "H–N 2.24 Å, order 0.02"], "charge_on_the_first_reactants_atoms_e": 0.03}]}], "rates": {"°C": [100, 200, 300, 400], "log10_rate_constant_cm3_per_molecule_and_s": {"ωB97M-V": [-29.0, -26.2, -24.3, -23.0], "PW6B95-D3(BJ)": [-29.7, -26.7, -24.8, -23.4], "PBE0-D3(BJ)": [-27.7, -25.2, -23.5, -22.3], "r²SCAN-D4": [-27.5, -25.0, -23.3, -22.1], "range": [2.2, 1.7, 1.5, 1.3]}, "ωB97M-V_log10_chance_per_collision": [-19.4, -16.6, -14.8, -13.5], "ωB97M-V_limited_at_300_°C_by": "a saddle", "ωB97M-V_tunnelling_factor_at_the_highest_saddle": [1.0, 1.0, 1.0, 1.0]}, "doubts": ["Some of these results are doubtful; see the notes after them."], "notes_on_the_results": {"doubts": ["In the product the new group has bent back and binds the metal again (Ru–N 2.21 Å, order 0.38), which lowers its enthalpy and entropy. A surface may not allow that, unless it's by a neighbouring group of the site itself.", "The highest saddle is also held by another of the model's groups (Ru–N 2.19 Å, order 0.41). Unless that is a neighbouring group of the site itself, a surface may not offer it, so the saddle may lie too low."]}, "run_times": ["search over shapes, conformers and spins, with the learned potential OrbMol-v2, 2 runs (26 to 29 atoms): 110 to 200 s each on 16 vCPUs (AMD EPYC, Intel Xeon).", "ωB97X-D3(BJ) relaxations and vibrations, and single points in four functionals, in PySCF, 2 runs (13 to 26 atoms): 249 to 8,035 s each on 8 vCPUs (AMD EPYC).", "search over shapes, conformers and spins, with the learned potential OrbMol-v2, 2 runs (10 to 13 atoms): 26 to 44 s each on 4 vCPUs (AMD EPYC).", "ωB97X-D3(BJ) relaxations and vibrations, and single points in four functionals, in PySCF (29 atoms): 8,968 s on 16 vCPUs (AMD EPYC).", "ωB97X-D3(BJ) relaxations and vibrations, and single points in four functionals, in PySCF (10 atoms): 237 s on 4 vCPUs (AMD EPYC).", "search for a reaction's path, with the learned potential OrbMol-v2, 2 runs (39 atoms): 3,290 to 3,759 s each on 16 vCPUs (AMD EPYC).", "ωB97X-D3(BJ) saddle search and vibrations, and single points in four functionals, in PySCF (39 atoms): 10,494 s on 32 vCPUs (AMD EPYC).", "ωB97X-D3(BJ) relaxation of a complex, its vibrations, and single points in four functionals, in PySCF (39 atoms): 11,232 s on 32 vCPUs (Intel Xeon).", "search for forms with a further donor on the metal, with the learned potential OrbMol-v2 (29 atoms): 37 s on 8 vCPUs (Intel Xeon)."]}